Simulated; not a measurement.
{"series": "Paramagnetic Mg on a site of a group-IV crystal, at the charge +1, with S = 3/2", "what_changes": "the host or the site, and with them perhaps the atom that holds the spin", "about": "These values are gathered from the members' own records, and the series may have further members that aren't given here. A pair of members is compared in the methods that have both. The methods disagree on it if two put it in opposite orders, each by more than any stated margin, and it's otherwise too close to tell if one is within that margin. Signs are counted likewise. A percentage is null where the mean size is within the margin. Agreement between methods doesn't show that they're right.", "quantities": [{"quantity": "the isotropic hyperfine coupling of ²⁵Mg, in MHz", "methods_and_checks": ["These are calculated by DFT in VASP, in HSE06, a dielectric-dependent PBE0, r²SCAN and PBEsol, all at HSE06's static structure, with no spin–orbit coupling. Even in the hybrids, a small isotropic part can be off by tens of per cent or more for that reason, as each record's tests on radicals show. Each cell has one k-point. For the same spin density a coupling goes as 1/S. Against measured couplings, HSE06's median error in size was 7% for nuclei other than transition-metal guests' own, which passed our check, and 39% for those, which missed it: d³ and d⁵ ions were too small, and the d⁷ and d⁸ ions of Co, Ni and Cu too large."], "members": [{"member": "Mg_C(+1) in diamond", "HSE06": 14.2, "DD-PBE0": 11.9, "r²SCAN": 9.04, "PBEsol": 4.88}, {"member": "Mg_Si(+1) in 3C-SiC", "note": "its own record has a further note", "HSE06": 12.0, "DD-PBE0": 9.23, "r²SCAN": 6.67, "PBEsol": 3.25}, {"member": "Mg_Si(+1) in 4H-SiC", "note": "on the quasi-cubic site of Si", "HSE06": 11.5, "DD-PBE0": 8.52, "r²SCAN": 6.09, "PBEsol": 2.86}, {"member": "Mg_Si(+1) in silicon", "HSE06": 5.49, "DD-PBE0": 2.99, "r²SCAN": 0.16, "PBEsol": 0.09}], "agreement": {"margin": 1.0, "all methods": {"on_each_member's_sign": {"agree": 3, "disagree": 0, "too_close_to_tell": 1}, "on_each_pair's_order": {"agree": 5, "disagree": 0, "too_close_to_tell": 1}}, "DD-PBE0 against HSE06": {"on_each_member's_sign": {"agree": 4, "disagree": 0}, "on_each_pair's_order": {"agree": 5, "disagree": 0, "too_close_to_tell": 1}, "mean_difference": -2.64, "mean_absolute_difference_as_percent_of_the_mean_size": 24.4, "mean_absolute_difference_in_changes_between_members_as_percent_of_their_mean_size": 8.7}, "r²SCAN against HSE06": {"on_each_member's_sign": {"agree": 3, "disagree": 0, "too_close_to_tell": 1}, "on_each_pair's_order": {"agree": 5, "disagree": 0, "too_close_to_tell": 1}, "mean_difference": -5.31, "mean_absolute_difference_as_percent_of_the_mean_size": 49.2, "mean_absolute_difference_in_changes_between_members_as_percent_of_their_mean_size": 2.8}, "PBEsol against HSE06": {"on_each_member's_sign": {"agree": 3, "disagree": 0, "too_close_to_tell": 1}, "on_each_pair's_order": {"agree": 5, "disagree": 0, "too_close_to_tell": 1}, "mean_difference": -8.03, "mean_absolute_difference_as_percent_of_the_mean_size": 74.3, "mean_absolute_difference_in_changes_between_members_as_percent_of_their_mean_size": 44.6}}}, {"quantity": "the net spin in the space that is nearer to the guest than to any other atom, in electrons", "methods_and_checks": ["These are calculated by DFT in VASP, in HSE06, a dielectric-dependent PBE0, r²SCAN and PBEsol, all at HSE06's static structure, with no spin–orbit coupling. Even in the hybrids, a small isotropic part can be off by tens of per cent or more for that reason, as each record's tests on radicals show. Each cell has one k-point. For the same spin density a coupling goes as 1/S. Against measured couplings, HSE06's median error in size was 7% for nuclei other than transition-metal guests' own, which passed our check, and 39% for those, which missed it: d³ and d⁵ ions were too small, and the d⁷ and d⁸ ions of Co, Ni and Cu too large."], "members": [{"member": "Mg_C(+1) in diamond", "HSE06": 0.193, "DD-PBE0": 0.191, "r²SCAN": 0.183, "PBEsol": 0.183}, {"member": "Mg_Si(+1) in 3C-SiC", "note": "its own record has a further note", "HSE06": 0.156, "DD-PBE0": 0.152, "r²SCAN": 0.147, "PBEsol": 0.134}, {"member": "Mg_Si(+1) in 4H-SiC", "note": "on the quasi-cubic site of Si", "HSE06": 0.152, "DD-PBE0": 0.144, "r²SCAN": 0.139, "PBEsol": 0.118}, {"member": "Mg_Si(+1) in silicon", "HSE06": 0.344, "DD-PBE0": 0.297, "r²SCAN": 0.3, "PBEsol": 0.243}], "agreement": {"margin": 0.02, "all methods": {"on_each_member's_sign": {"agree": 4, "disagree": 0}, "on_each_pair's_order": {"agree": 5, "disagree": 0, "too_close_to_tell": 1}}, "DD-PBE0 against HSE06": {"on_each_member's_sign": {"agree": 4, "disagree": 0}, "on_each_pair's_order": {"agree": 5, "disagree": 0, "too_close_to_tell": 1}, "mean_difference": -0.0152, "mean_absolute_difference_as_percent_of_the_mean_size": 7.2, "mean_absolute_difference_in_changes_between_members_as_percent_of_their_mean_size": 22.7}, "r²SCAN against HSE06": {"on_each_member's_sign": {"agree": 4, "disagree": 0}, "on_each_pair's_order": {"agree": 5, "disagree": 0, "too_close_to_tell": 1}, "mean_difference": -0.019, "mean_absolute_difference_as_percent_of_the_mean_size": 9.0, "mean_absolute_difference_in_changes_between_members_as_percent_of_their_mean_size": 17.6}, "PBEsol against HSE06": {"on_each_member's_sign": {"agree": 4, "disagree": 0}, "on_each_pair's_order": {"agree": 5, "disagree": 0, "too_close_to_tell": 1}, "mean_difference": -0.0417, "mean_absolute_difference_as_percent_of_the_mean_size": 19.8, "mean_absolute_difference_in_changes_between_members_as_percent_of_their_mean_size": 46.5}}}]}